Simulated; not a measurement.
{"formula": "Ta3AsP6O24", "space_group": "R3", "property": "Raman spectrum", "method": {"name": "harmonic modes at Γ, from force constants, Born charges and Raman tensors by perturbation theory in r²SCAN, with Placzek's formula for a powder's areas at 532 nm and 300 K, off resonance", "program": "The DFT code, with our own scripts for the modes, their symmetries and their areas", "known_error": "In our tests on 40 insulators, half of 110 measured Raman lines were met within 1.4%, and nine in ten within 7%; the line of largest area was the one that is measured strongest in 8 of 10 crystals (whose spectra we took from memory), and no efficiency was set against a measured one."}, "notes": ["Strongest means of largest area. Widths aren't calculated, and a narrow line may stand taller.", "Only a few kinds of bond are examined in naming a mode's motion, so it may also stretch others.", "Polar modes are given at their transverse frequencies, with only the Raman area that is scattered within about 15 cm⁻¹ of those. Their longitudinal and oblique waves scatter at other frequencies, and are left out of the lines, the total and the shares.", "Stability away from Γ wasn't calculated.", "The values leave out spin–orbit coupling.", "The remaining notes are on the crystal's structure and ground state.", "In a wide-gap oxide of Ti, V, Nb, Ta, Mo or W, the gap in r²SCAN is typically 0 to 15% below the measured edge of absorption, by our tests."], "values": {"lines_allowed_by_symmetry": 66, "strongest_line_cm-1": 1259, "strongest_line_percent_of_area": 24, "strongest_line_efficiency_1e-9_per_cm_per_sr": 250, "total_efficiency_1e-9_per_cm_per_sr": 1000, "lines": [{"frequency_cm-1": 58, "symmetry": "E", "area_percent_of_strongest": 36, "kinetic_energy_and_motion": "O 75%"}, {"frequency_cm-1": 60, "symmetry": "A", "area_percent_of_strongest": 34, "kinetic_energy_and_motion": "O 65%"}, {"frequency_cm-1": 72, "symmetry": "E", "area_percent_of_strongest": 8, "kinetic_energy_and_motion": "O 66%, Ta 24%; turns PO₄ groups"}, {"frequency_cm-1": 110, "symmetry": "A", "area_percent_of_strongest": 2, "kinetic_energy_and_motion": "Ta 57%, O 30%"}, {"frequency_cm-1": 112, "symmetry": "E", "area_percent_of_strongest": 11, "kinetic_energy_and_motion": "O 61%, Ta 23%"}, {"frequency_cm-1": 121, "symmetry": "A", "area_percent_of_strongest": "<1", "kinetic_energy_and_motion": "O 35%, Ta 30%, P 18%"}, {"frequency_cm-1": 126, "symmetry": "E", "area_percent_of_strongest": 5, "kinetic_energy_and_motion": "O 36%, Ta 26%, As 24%"}, {"frequency_cm-1": 135, "symmetry": "E", "area_percent_of_strongest": "<1", "kinetic_energy_and_motion": "O 53%, Ta 31%, P 15%"}, {"frequency_cm-1": 144, "symmetry": "A", "area_percent_of_strongest": 14, "kinetic_energy_and_motion": "O 81%; turns PO₄ groups"}, {"frequency_cm-1": 145, "symmetry": "E", "area_percent_of_strongest": 4, "kinetic_energy_and_motion": "O 69%"}, {"frequency_cm-1": 155, "symmetry": "A", "area_percent_of_strongest": 5, "kinetic_energy_and_motion": "O 74%"}, {"frequency_cm-1": 171, "symmetry": "A", "area_percent_of_strongest": 5, "kinetic_energy_and_motion": "O 73%"}, {"frequency_cm-1": 180, "symmetry": "A", "area_percent_of_strongest": "<1", "kinetic_energy_and_motion": "O 68%"}, {"frequency_cm-1": 182, "symmetry": "E", "area_percent_of_strongest": "<1", "kinetic_energy_and_motion": "O 67%, P 16%"}, {"frequency_cm-1": 193, "symmetry": "A", "area_percent_of_strongest": 13, "kinetic_energy_and_motion": "O 85%; turns PO₄ groups"}, {"frequency_cm-1": 205, "symmetry": "E", "area_percent_of_strongest": 2, "kinetic_energy_and_motion": "O 73%"}, {"frequency_cm-1": 212, "symmetry": "E", "area_percent_of_strongest": 3, "kinetic_energy_and_motion": "O 66%, Ta 19%"}, {"frequency_cm-1": 216, "symmetry": "A", "area_percent_of_strongest": "<1", "kinetic_energy_and_motion": "O 53%, Ta 39%"}, {"frequency_cm-1": 228, "symmetry": "A", "area_percent_of_strongest": 1, "kinetic_energy_and_motion": "O 74%"}, {"frequency_cm-1": 232, "symmetry": "E", "area_percent_of_strongest": 4, "kinetic_energy_and_motion": "O 61%, Ta 26%"}, {"frequency_cm-1": 256, "symmetry": "A", "area_percent_of_strongest": 2, "kinetic_energy_and_motion": "O 69%, Ta 25%"}, {"frequency_cm-1": 264, "symmetry": "E", "area_percent_of_strongest": 7, "kinetic_energy_and_motion": "O 76%"}, {"frequency_cm-1": 280, "symmetry": "A", "area_percent_of_strongest": 1, "kinetic_energy_and_motion": "O 81%"}, {"frequency_cm-1": 284, "symmetry": "E", "area_percent_of_strongest": 3, "kinetic_energy_and_motion": "O 86%"}, {"frequency_cm-1": 296, "symmetry": "E", "area_percent_of_strongest": 8, "kinetic_energy_and_motion": "O 77%, Ta 17%"}, {"frequency_cm-1": 306, "symmetry": "A", "area_percent_of_strongest": 5, "kinetic_energy_and_motion": "O 76%, P 15%; shifts PO₄ groups"}, {"frequency_cm-1": 316, "symmetry": "E", "area_percent_of_strongest": 2, "kinetic_energy_and_motion": "O 88%"}, {"frequency_cm-1": 331, "symmetry": "A", "area_percent_of_strongest": 1, "kinetic_energy_and_motion": "O 92%; turns PO₄ groups"}, {"frequency_cm-1": 345, "symmetry": "E", "area_percent_of_strongest": 6, "kinetic_energy_and_motion": "O 88%"}, {"frequency_cm-1": 366, "symmetry": "A", "area_percent_of_strongest": 10, "kinetic_energy_and_motion": "O 86%"}, {"frequency_cm-1": 377, "symmetry": "E", "area_percent_of_strongest": 1, "kinetic_energy_and_motion": "O 97%; bends PO₄ groups"}, {"frequency_cm-1": 400, "symmetry": "E", "area_percent_of_strongest": 1, "kinetic_energy_and_motion": "O 97%; bends PO₄ groups"}, {"frequency_cm-1": 416, "symmetry": "E", "area_percent_of_strongest": 7, "kinetic_energy_and_motion": "O 96%; bends PO₄ groups"}, {"frequency_cm-1": 417, "symmetry": "A", "area_percent_of_strongest": 12, "kinetic_energy_and_motion": "O 97%; bends PO₄ groups"}, {"frequency_cm-1": 428, "symmetry": "A", "area_percent_of_strongest": "<1", "kinetic_energy_and_motion": "O 93%; bends PO₄ groups"}, {"frequency_cm-1": 429, "symmetry": "A", "area_percent_of_strongest": "<1", "kinetic_energy_and_motion": "O 95%; bends PO₄ groups"}, {"frequency_cm-1": 431, "symmetry": "E", "area_percent_of_strongest": 3, "kinetic_energy_and_motion": "O 96%; bends PO₄ groups"}, {"frequency_cm-1": 458, "symmetry": "A", "area_percent_of_strongest": 2, "kinetic_energy_and_motion": "O 92%; bends PO₄ groups"}, {"frequency_cm-1": 539, "symmetry": "E", "area_percent_of_strongest": 1, "kinetic_energy_and_motion": "O 61%, P 37%; bends PO₄ groups"}, {"frequency_cm-1": 541, "symmetry": "A", "area_percent_of_strongest": 2, "kinetic_energy_and_motion": "O 67%, P 31%; bends PO₄ groups"}, {"frequency_cm-1": 560, "symmetry": "E", "area_percent_of_strongest": 2, "kinetic_energy_and_motion": "O 63%, P 35%; bends PO₄ groups"}, {"frequency_cm-1": 561, "symmetry": "A", "area_percent_of_strongest": 1, "kinetic_energy_and_motion": "O 59%, P 39%; bends PO₄ groups"}, {"frequency_cm-1": 571, "symmetry": "E", "area_percent_of_strongest": "<1", "kinetic_energy_and_motion": "O 56%, P 43%; bends PO₄ groups"}, {"frequency_cm-1": 585, "symmetry": "E", "area_percent_of_strongest": "<1", "kinetic_energy_and_motion": "O 57%, P 37%; bends PO₄ groups"}, {"frequency_cm-1": 586, "symmetry": "A", "area_percent_of_strongest": 2, "kinetic_energy_and_motion": "O 62%, P 36%; bends PO₄ groups"}, {"frequency_cm-1": 598, "symmetry": "A", "area_percent_of_strongest": 1, "kinetic_energy_and_motion": "O 53%, P 44%; bends PO₄ groups"}, {"frequency_cm-1": 627, "symmetry": "E", "area_percent_of_strongest": 1, "kinetic_energy_and_motion": "O 59%, P 39%; bends PO₄ groups"}, {"frequency_cm-1": 628, "symmetry": "A", "area_percent_of_strongest": "<1", "kinetic_energy_and_motion": "O 57%, P 43%; bends PO₄ groups"}, {"frequency_cm-1": 645, "symmetry": "E", "area_percent_of_strongest": "<1", "kinetic_energy_and_motion": "O 62%, P 34%; bends PO₄ groups"}, {"frequency_cm-1": 654, "symmetry": "A", "area_percent_of_strongest": 1, "kinetic_energy_and_motion": "O 62%, P 34%; bends PO₄ groups"}, {"frequency_cm-1": 932, "symmetry": "E", "area_percent_of_strongest": 6, "kinetic_energy_and_motion": "O 64%, P 35%; stretches P–O antisymmetrically"}, {"frequency_cm-1": 933, "symmetry": "A", "area_percent_of_strongest": 1, "kinetic_energy_and_motion": "O 65%, P 35%; stretches P–O antisymmetrically"}, {"frequency_cm-1": 946, "symmetry": "E", "area_percent_of_strongest": 11, "kinetic_energy_and_motion": "O 70%, P 30%; stretches P–O antisymmetrically"}, {"frequency_cm-1": 959, "symmetry": "A", "area_percent_of_strongest": 1, "kinetic_energy_and_motion": "O 64%, P 36%; stretches P–O antisymmetrically"}, {"frequency_cm-1": 962, "symmetry": "E", "area_percent_of_strongest": 7, "kinetic_energy_and_motion": "O 70%, P 30%; stretches P–O antisymmetrically"}, {"frequency_cm-1": 977, "symmetry": "E", "area_percent_of_strongest": 25, "kinetic_energy_and_motion": "O 69%, P 31%; stretches P–O antisymmetrically"}, {"frequency_cm-1": 1049, "symmetry": "E", "area_percent_of_strongest": 2, "kinetic_energy_and_motion": "O 82%, P 18%; stretches P–O"}, {"frequency_cm-1": 1054, "symmetry": "A", "area_percent_of_strongest": "<1", "kinetic_energy_and_motion": "O 88%; stretches P–O"}, {"frequency_cm-1": 1068, "symmetry": "E", "area_percent_of_strongest": 3, "kinetic_energy_and_motion": "O 91%; stretches P–O"}, {"frequency_cm-1": 1072, "symmetry": "E", "area_percent_of_strongest": 2, "kinetic_energy_and_motion": "O 76%, P 23%; stretches P–O"}, {"frequency_cm-1": 1080, "symmetry": "A", "area_percent_of_strongest": "<1", "kinetic_energy_and_motion": "O 72%, P 28%; stretches P–O"}, {"frequency_cm-1": 1111, "symmetry": "A", "area_percent_of_strongest": 1, "kinetic_energy_and_motion": "O 91%; stretches P–O"}, {"frequency_cm-1": 1152, "symmetry": "E", "area_percent_of_strongest": 20, "kinetic_energy_and_motion": "O 60%, P 40%; stretches P–O antisymmetrically"}, {"frequency_cm-1": 1206, "symmetry": "A", "area_percent_of_strongest": 2, "kinetic_energy_and_motion": "O 72%, P 28%; stretches P–O antisymmetrically"}, {"frequency_cm-1": 1219, "symmetry": "A", "area_percent_of_strongest": 1, "kinetic_energy_and_motion": "O 73%, P 27%; stretches P–O antisymmetrically"}, {"frequency_cm-1": 1259, "symmetry": "A", "area_percent_of_strongest": 100, "kinetic_energy_and_motion": "O 63%, P 37%; stretches P–O antisymmetrically"}], "optical_modes_by_where_symmetry_allows_them": {"Raman and infrared": "33A + 33E"}, "mean_electronic_permittivity": 3.24}, "structure": {"cell": {"a": 8.644, "c": 22.398}, "sites": [["Ta", "3a", 0, 0, 0], ["Ta", "3a", 0, 0, 0.215], ["Ta", "3a", 0, 0, 0.4963], ["As", "3a", 0, 0, 0.7104], ["P", "9b", 0.008, 0.2812, 0.1056], ["P", "9b", 0.0532, 0.668, 0.2733], ["O", "9b", 0.0184, 0.1892, 0.1631], ["O", "9b", 0.0213, 0.8257, 0.5492], ["O", "9b", 0.0661, 0.2069, 0.0525], ["O", "9b", 0.0772, 0.2365, 0.7647], ["O", "9b", 0.1468, 0.6751, 0.9289], ["O", "9b", 0.1563, 0.4787, 0.1129], ["O", "9b", 0.1839, 0.735, 0.3245], ["O", "9b", 0.1796, 0.7286, 0.6195]], "relaxed_in": "r²SCAN", "starting_structure": "a guess, made by putting other elements into another crystal's structure, and relaxing or resizing it with learned potentials"}, "ground_state": {"method": "r²SCAN", "program": "dft", "energy_above_hull_meV_per_atom": 0, "magnetic_order": "none"}, "notes_on_the_results": {"notes": ["In the vibration at 1259 cm⁻¹, with the largest move of an atom taken as 0.1 Å, the first-order changes of length include −0.09 to +0.17 Å for P–O (1.49 to 1.55 Å long, and changing most at 1.49), +0.01 to +0.05 Å for Ta–O (1.94 to 2.00 Å long, and changing most at 1.95) and −0.08 to −0.06 Å for As–O (2.04 to 2.18 Å long, and changing most at 2.18).", "For the three strongest lines, the sites with at least 15% of the kinetic energy are: O4 (28%) and P1 (26%) in the A line at 1259 cm⁻¹; O7 (19%) in the E line at 58 cm⁻¹; O4 (25%) and O3 (24%) in the A line at 60 cm⁻¹. An element's sites are numbered in the structure's order."]}, "run_times": {"this_property": ["r²SCAN DFPT Γ-point phonons, permittivity and Born charges with their ground state (34 atoms, 25 k-points, further k-points of its own for the field's response): 1.7 min on 16 vCPUs (Intel Xeon).", "r²SCAN DFPT Raman tensors and χ⁽²⁾ with their ground state (34 atoms, 2×2×2 k-mesh, further k-points of its own for the field's response): 8.5 min on 16 vCPUs (Intel Xeon).", "Together these used 2.7 vCPU-hours."]}}